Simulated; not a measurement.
{"material": "amorphous Si₃₀Al₂₈Y₂₆Ta₁₆ oxide", "family": "silicate, aluminate and oxynitride glasses", "design": {"Al": 28, "Mg": 0, "Sr": 0, "La": 0, "Y": 26, "Sc": 0, "Ta": 16, "Ti": 0, "nitrogen": 0}, "nominal_atomic_percent": {"Si": 10.68, "Al": 9.96, "Y": 9.25, "Ta": 5.69, "O": 64.41}, "method": "One small cell of this glass, which a learned potential quenched from the melt. r²SCAN in the DFT code relaxed the atoms without spin, in a cell whose volume the potential had set, and HSE06 was run on the result. A gap lies between a cell's highest filled and lowest empty levels at Γ, so tail and defect states count. The formation energy is from the elements' crystals and O₂ and N₂ molecules, with no correction. The quench is many orders of magnitude faster than any real melt's, and the glass has no hydrogen or pores, so a deposited film may be denser or lighter. This composition may crystallise or unmix when it is really melted.", "check_against_measurements": "None of these values has been checked against measurements.", "atoms_in_the_cell": {"Al": 8, "O": 51, "Si": 8, "Ta": 5, "Y": 7}, "shows_crystalline_order": false, "formation_energy_ev_per_atom": -3.201, "r2scan_gap_ev": 4.019, "hse06_gap_ev": 5.18, "relaxation": {"converged": true, "steps": 7, "energy_change_ev": -0.137, "largest_force_left_ev_per_angstrom": 0.027}, "structure_from_the_learned_potential": {"cubic_cell_side_angstrom": 10.193, "positions_angstrom": {"Al": [[7.027, 4.527, 3.366], [2.439, 7.524, 1.231], [0.388, 9.807, 8.713], [0.685, 7.622, 3.752], [0.039, 0.783, 3.485], [7.923, 3.816, 8.797], [1.892, 0.395, 1.359], [6.641, 9.901, 5.849]], "O": [[9.192, 1.287, 2.05], [1.974, 2.581, 6.963], [5.545, 3.772, 3.876], [8.187, 9.96, 9.911], [6.322, 7.509, 7.451], [3.638, 4.667, 7.499], [4.96, 6.169, 5.442], [8.897, 6.579, 6.45], [10.082, 9.231, 3.019], [7.927, 2.563, 10.041], [8.629, 5.241, 9.49], [2.639, 4.173, 4.926], [8.439, 2.976, 7.297], [6.644, 1.71, 1.823], [2.011, 9.573, 8.028], [2.562, 7.596, 4.079], [4.289, 2.617, 6.027], [1.664, 1.117, 2.981], [2.84, 9.156, 1.915], [0.425, 8.284, 5.393], [3.694, 7.674, 7.26], [9.626, 8.476, 7.984], [2.979, 4.248, 9.995], [0.572, 9.834, 0.338], [8.226, 3.742, 2.298], [7.335, 9.518, 2.423], [6.353, 4.142, 7.986], [6.121, 0.784, 7.14], [9.808, 6.107, 3.974], [3.761, 6.414, 1.601], [0.714, 3.905, 1.12], [8.871, 7.552, 0.786], [10.187, 1.114, 7.933], [3.28, 0.209, 5.041], [6.943, 5.989, 2.413], [2.578, 7.628, 9.71], [4.32, 9.65, 8.89], [3.103, 3.709, 2.332], [6.201, 8.062, 0.088], [1.028, 6.955, 2.052], [7.87, 4.598, 4.927], [5.263, 8.794, 5.442], [9.88, 1.551, 5.012], [5.604, 5.296, 0.095], [4.805, 0.411, 2.905], [8.152, 9.126, 5.92], [5.142, 7.911, 2.979], [2.407, 1.823, 0.542], [4.788, 2.286, 9.088], [6.745, 0.959, 4.52], [0.067, 4.325, 6.021]], "Si": [[3.182, 8.519, 8.546], [6.431, 0.555, 2.964], [9.253, 5.405, 5.344], [8.108, 2.374, 1.442], [3.055, 3.686, 6.381], [9.366, 8.193, 6.357], [5.104, 7.403, 6.435], [2.224, 3.399, 0.982]], "Ta": [[3.802, 9.026, 3.793], [4.644, 4.146, 9.079], [8.941, 9.316, 1.3], [5.633, 6.861, 1.348], [10.162, 2.434, 6.62]], "Y": [[6.493, 3.022, 6.001], [3.8, 5.541, 3.723], [3.621, 0.823, 7.206], [7.886, 7.203, 8.879], [6.183, 0.523, 9.364], [3.561, 2.198, 3.772], [9.577, 5.509, 1.482]]}}, "structure_relaxed_by_dft": {"cubic_cell_side_angstrom": 10.193, "positions_angstrom": {"Al": [[7.016, 4.514, 3.377], [2.444, 7.51, 1.226], [0.395, 9.8, 8.699], [0.666, 7.643, 3.735], [0.03, 0.788, 3.471], [7.931, 3.837, 8.8], [1.865, 0.397, 1.354], [6.667, 9.914, 5.844]], "O": [[9.189, 1.289, 2.03], [1.97, 2.577, 6.972], [5.534, 3.753, 3.897], [8.154, 9.917, 9.875], [6.3, 7.479, 7.479], [3.633, 4.679, 7.508], [4.944, 6.202, 5.432], [8.896, 6.576, 6.428], [10.087, 9.244, 2.992], [7.934, 2.569, 10.04], [8.601, 5.271, 9.516], [2.654, 4.142, 4.946], [8.486, 2.995, 7.307], [6.644, 1.713, 1.811], [2.032, 9.58, 8.045], [2.559, 7.616, 4.05], [4.304, 2.61, 6.07], [1.642, 1.151, 2.961], [2.828, 9.159, 1.915], [0.434, 8.285, 5.389], [3.675, 7.68, 7.245], [9.65, 8.449, 7.982], [3.025, 4.237, 10.038], [0.55, 9.819, 0.331], [8.215, 3.741, 2.296], [7.336, 9.518, 2.418], [6.366, 4.139, 7.985], [6.146, 0.814, 7.141], [9.815, 6.107, 3.959], [3.759, 6.406, 1.629], [0.708, 3.887, 1.073], [8.863, 7.551, 0.822], [10.183, 1.084, 7.886], [3.255, 0.213, 5.008], [6.934, 5.975, 2.424], [2.603, 7.628, 9.713], [4.359, 9.626, 8.858], [3.066, 3.7, 2.354], [6.183, 8.07, 0.159], [1.027, 6.952, 2.04], [7.875, 4.588, 4.932], [5.249, 8.846, 5.488], [9.864, 1.552, 5.007], [5.595, 5.34, 0.063], [4.806, 0.419, 2.894], [8.171, 9.13, 5.931], [5.138, 7.913, 3.014], [2.406, 1.81, 0.536], [4.81, 2.315, 9.147], [6.764, 0.952, 4.503], [0.085, 4.322, 5.987]], "Si": [[3.19, 8.514, 8.544], [6.426, 0.555, 2.95], [9.263, 5.402, 5.328], [8.109, 2.377, 1.438], [3.068, 3.668, 6.404], [9.384, 8.176, 6.359], [5.093, 7.428, 6.438], [2.227, 3.377, 0.983]], "Ta": [[3.798, 9.019, 3.762], [4.632, 4.16, 9.076], [8.923, 9.317, 1.282], [5.623, 6.826, 1.363], [10.178, 2.429, 6.605]], "Y": [[6.509, 3.037, 6.041], [3.755, 5.562, 3.764], [3.655, 0.758, 7.132], [7.861, 7.232, 8.902], [6.164, 0.538, 9.384], [3.578, 2.216, 3.779], [9.593, 5.487, 1.476]]}}, "run_times": ["a learned potential's quench at 7 K/ps in LAMMPS, 4 melts to a run, 4 runs (399 to 402 atoms): 3,756 to 4,264 s each on 4 vCPUs (AMD EPYC).", "a learned potential's quench of 6 small cells in LAMMPS (79 atoms): 218 s on 4 vCPUs (AMD EPYC).", "r²SCAN relaxation, 6 runs (79 to 82 atoms): 21 to 111 s each on 16 vCPUs (AMD EPYC).", "r²SCAN single point, 6 runs (79 to 82 atoms): 6 to 21 s each on 16 vCPUs (AMD EPYC, Intel Xeon).", "HSE06 single point, 6 runs (79 to 82 atoms): 14 to 59 s each on 16 vCPUs (AMD EPYC, Intel Xeon)."]}